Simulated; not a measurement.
{"material": "I-42m Cu₂HgSiTe₄(001) on Fd-3m ZnRh₂O₄(100)", "family": "junctions of semiconductors and insulators", "design": {"substrate": "ZnRh2O4", "film": "Cu2HgSiTe4", "fit": 1}, "method": "One abrupt interface between two stoichiometric slabs in vacuum, at 0 K, with the film strained to the substrate. Indices are on the axes of each space group's standard setting. Each crystal was relaxed beforehand in r²SCAN+rVV10 in VASP. The learned potential PET-MAD ranked its faces and endings, and with D3 chose the arrangement, and but for magnetic metals and some other magnets set the film's thinning and inner displacements and each slab's far face, which DFT holds as they are. r²SCAN+rVV10 in our DFT code (PAW, 480 eV, dipole correction) relaxed up to 6 Å on each side of the interface, and the same atoms of each slab alone, for up to three pairs of endings. The values are those of the pair with the highest work of separation less the cost of its two cuts, which is the potential's less what the bare slabs gain in DFT. Band edges are those of the unstrained bulk crystals in HSE06, plus any spin–orbit shift from r²SCAN in VASP, lined up by the atoms' potentials in each slab's middle, and followed to the interface along any field there.", "check_against_measurements": {"summary": "The valence offsets were compared with published measurements on 103 pairs, whatever face was measured, and the conduction offsets on 40, many of them derived from measured gaps. They were 0.91 and 0.93 eV off (root mean square). Half of the valence offsets were within 0.38 eV, but 19 missed by over 1 eV, and the worst by 3.9 eV. Sorted afterwards, those with a face that is said to be made neutral by a partly filled plane, or with a warning of a field, did no better than predicting no change, and those with a gap of over 6 eV were about 1.2 eV off. The work and the dipole are unchecked. About a fifth of the library was added after this comparison: most of its magnets, ordered alloys and semimetals, every crystal of over 24 atoms, and those with Pr, Nd or a noble gas.", "properties": {"valence offset": {"bar": "missed, with a mean error in a change of 0.92 eV, against a bar of 0.35 and 1.76 for predicting no change", "least_change_taken_as_resolved": "0.95 eV"}, "conduction offset": {"bar": "missed, with a mean error in a change of 0.70 eV, against a bar of 0.35 and 1.42 for predicting no change", "least_change_taken_as_resolved": "0.95 eV"}}}, "warnings": ["Spin–orbit coupling may close or invert Cu₂HgSiTe₄'s gap, which these edges don't allow for, so they may be out by a few tenths of an eV.", "Nothing tests how far the two crystals would react in time, or whether this interface could be grown. Other faces, endings or oxygen contents can give very different values."], "caution": "Some of these results are doubtful; see the notes after them.", "substrate": {"formula": "ZnRh2O4", "space_group": "Fd-3m", "lattice_lengths_A": [8.506, 8.506, 8.506], "face": "(100)", "cells_in_the_ending": 1, "outer_planes_before_relaxing": "RhO₂, Zn at 1.1 Å, Rh₂O₄ at 2.2 Å (the cut goes through a plane of Rh₂O₄, and leaves it partly filled, with RhO₂)", "on_the_relaxed_bare_face": "each element's outermost atom lies at a depth of 0.0 Å for O, 0.3 Å for Rh and 1.4 Å for Zn", "hse06_gap_eV": 2.93, "r2scan_rvv10_gap_without_spin_orbit_coupling_eV": 1.38, "spin_orbit_coupling_included": true, "bare_ionisation_energy_eV": 6.65, "bare_electron_affinity_eV": 3.72}, "film": {"formula": "Cu2HgSiTe4", "space_group": "I-42m", "lattice_lengths_A": [6.121, 6.121, 11.793], "face": "(001)", "cells_in_the_ending": 1, "outer_planes_before_relaxing": "Cu, Te₂ at 1.4 Å, HgSi at 2.9 Å (the cut goes through a plane of Cu₂, and leaves it partly filled, with Cu)", "on_the_relaxed_bare_face": "each element's outermost atom lies at a depth of 0.0 Å for Cu, 0.1 Å for Te, 1.6 Å for Hg and 1.7 Å for Si", "note": "The lattice lengths are the unstrained crystal's, and the bare levels the strained film's.", "hse06_gap_eV": 0.69, "r2scan_rvv10_gap_without_spin_orbit_coupling_eV": 0.3, "spin_orbit_coupling_included": true, "bare_ionisation_energy_eV": 4.75, "bare_electron_affinity_eV": 4.06}, "fit": "1 cell of Cu₂HgSiTe₄(001) on 1 of ZnRh₂O₄(100), with [100] along [011], in 36.2 Å² and 109 atoms; the film is strained by −1.8% and −1.8% in the plane and +2.4% along its normal", "values": {"valence_offset_eV": 0.93, "conduction_offset_eV": -1.31, "work_of_separation_J_per_m2": 1.61, "shortest_distance_across_A": 1.85, "interface_dipole_eV": -0.97, "alignment": "straddling (type I), with the lower conduction edge in Cu₂HgSiTe₄ and the higher valence edge in Cu₂HgSiTe₄"}, "standard_errors": {}, "definitions": {"valence_offset_eV": "The film's valence edge less the substrate's.", "conduction_offset_eV": "The film's conduction edge less the substrate's.", "work_of_separation_J_per_m2": "The energy to part the interface into two relaxed slabs, with the film still strained.", "shortest_distance_across_A": "The shortest distance between an atom of the substrate and one of the film.", "interface_dipole_eV": "How far joining raises the film's levels against the substrate's, from where a common vacuum level puts them."}, "search": ["the learned potential PET-MAD, with D3's dispersion, relaxed 32 placings, and has a work of separation of 1.52 J/m² for this one", "ZnRh₂O₄ ends, before relaxing and in one cell of its face, in RhO₂, Zn at 1.1 Å, Rh₂O₄ at 2.2 Å (the cut goes through a plane of Rh₂O₄, and leaves it partly filled, with RhO₂)", "Cu₂HgSiTe₄ ends, before relaxing and in one cell of its face, in Cu, Te₂ at 1.4 Å, HgSi at 2.9 Å (the cut goes through a plane of Cu₂, and leaves it partly filled, with Cu)"], "other_endings": [], "bonding": "shortest distance across 1.85 Å (Cu–O, the film's atom first); contacts within 1.17 times their covalent radii and 0.7 Å of both atoms' shortest: Cu–O 8.3 per nm² at 1.85–2.07 Å, Te–Rh 8.3 per nm² at 2.55–3.16 Å, Hg–Rh 2.8 per nm² at 2.69 Å, Te–Zn 2.8 per nm² at 2.73 Å", "structure": {"cell_A": [[6.014, 0.0, 0.0], [0.0, 6.014, 0.0], [0.0, 0.0, 60.48]], "symbols": "O Rh O Zn O O Rh Rh O O Zn O O Rh Rh O O Zn O O Rh Rh O O Zn O O Rh Rh O O Zn O O Rh Rh O O Zn O O Rh Rh O O Zn O O Rh Rh O O Zn O O Rh Rh O O Zn O O Rh Rh O O Zn O O Rh Rh O O Zn O Rh O Cu Te Te Hg Si Te Te Cu Cu Te Te Hg Si Te Te Cu Cu Te Te Hg Si Te Te Cu Cu Te Te Hg Si Te Te Cu", "substrate_atoms": 77, "positions_from_the_learned_potential_A": [[1.67, 3.44, 7.21], [0.31, 4.63, 7.56], [4.83, 5.68, 7.66], [2.68, 2.93, 8.66], [6.01, 1.28, 9.58], [0.01, 4.56, 9.55], [4.53, 5.96, 9.53], [1.45, 5.94, 9.58], [2.99, 4.58, 9.68], [2.98, 1.32, 9.62], [5.99, 2.85, 10.67], [1.64, 0.0, 11.64], [4.38, 0.01, 11.63], [3.0, 1.5, 11.69], [3.01, 4.51, 11.7], [4.38, 3.0, 11.79], [1.62, 3.0, 11.78], [6.0, 6.01, 12.75], [3.01, 4.39, 13.74], [3.01, 1.62, 13.74], [1.5, 3.01, 13.82], [4.51, 3.01, 13.82], [0.0, 1.62, 13.91], [0.0, 4.39, 13.91], [3.01, 0.0, 14.89], [4.63, 3.01, 15.87], [1.39, 3.01, 15.87], [0.0, 4.51, 15.95], [0.0, 1.5, 15.95], [1.39, 0.0, 16.03], [4.63, 0.0, 16.03], [3.01, 3.01, 17.01], [6.01, 1.39, 17.99], [6.01, 4.63, 17.99], [4.51, 0.0, 18.08], [1.5, 0.0, 18.08], [3.01, 4.63, 18.16], [3.01, 1.39, 18.16], [0.0, 3.01, 19.14], [1.62, 0.0, 20.12], [4.39, 0.0, 20.12], [3.01, 1.5, 20.2], [3.01, 4.51, 20.2], [4.39, 3.01, 20.28], [1.62, 3.01, 20.28], [0.0, 0.0, 21.27], [3.01, 4.39, 22.25], [3.01, 1.62, 22.25], [1.5, 3.01, 22.33], [4.51, 3.01, 22.33], [0.0, 1.62, 22.41], [0.0, 4.39, 22.41], [3.01, 0.0, 23.39], [4.63, 3.01, 24.37], [1.39, 3.01, 24.37], [6.01, 4.51, 24.46], [0.0, 1.5, 24.46], [1.39, 0.0, 24.54], [4.63, 0.0, 24.54], [3.01, 3.0, 25.53], [0.0, 1.37, 26.49], [0.0, 4.64, 26.49], [4.51, 6.01, 26.58], [1.51, 6.01, 26.58], [3.01, 4.64, 26.69], [3.02, 1.37, 26.64], [0.02, 3.0, 27.6], [1.65, 0.01, 28.61], [4.4, 0.02, 28.63], [2.99, 1.55, 28.7], [3.04, 4.51, 28.75], [4.4, 3.01, 28.72], [1.65, 3.04, 28.65], [0.04, 5.76, 29.66], [2.83, 1.87, 30.66], [4.31, 3.21, 30.84], [0.01, 4.29, 30.86], [4.24, 5.87, 53.27], [2.75, 1.74, 53.22], [5.77, 4.0, 53.22], [1.26, 5.87, 51.7], [4.26, 2.86, 51.53], [2.87, 4.28, 49.95], [5.66, 1.46, 49.95], [1.26, 2.87, 48.56], [4.26, 5.87, 48.56], [5.9, 4.49, 47.17], [2.63, 1.24, 47.17], [4.27, 2.86, 45.55], [1.26, 5.87, 45.54], [5.89, 1.23, 43.91], [2.64, 4.5, 43.92], [4.26, 5.88, 42.52], [1.26, 2.87, 42.53], [2.89, 1.49, 41.13], [5.63, 4.24, 41.13], [1.26, 5.87, 39.51], [4.27, 2.86, 39.5], [2.89, 4.24, 37.88], [5.65, 1.49, 37.88], [1.26, 2.87, 36.49], [4.26, 5.87, 36.49], [5.87, 4.46, 35.09], [2.59, 1.21, 35.1], [3.99, 3.0, 33.49], [1.26, 5.78, 33.44], [5.9, 1.26, 31.86], [3.11, 5.29, 31.66], [1.4, 3.06, 30.79]], "relaxed_positions_A": [[1.67, 3.44, 7.21], [0.31, 4.63, 7.56], [4.83, 5.68, 7.66], [2.68, 2.93, 8.66], [6.01, 1.28, 9.58], [0.01, 4.56, 9.55], [4.53, 5.96, 9.53], [1.45, 5.94, 9.58], [2.99, 4.58, 9.68], [2.98, 1.32, 9.62], [5.99, 2.85, 10.67], [1.64, 0.0, 11.64], [4.38, 0.01, 11.63], [3.0, 1.5, 11.69], [3.01, 4.51, 11.7], [4.38, 3.0, 11.79], [1.62, 3.0, 11.78], [6.0, 6.01, 12.75], [3.01, 4.39, 13.74], [3.01, 1.62, 13.74], [1.5, 3.01, 13.82], [4.51, 3.01, 13.82], [0.0, 1.62, 13.91], [0.0, 4.39, 13.91], [3.01, 0.0, 14.89], [4.63, 3.01, 15.87], [1.39, 3.01, 15.87], [0.0, 4.51, 15.95], [0.0, 1.5, 15.95], [1.39, 0.0, 16.03], [4.63, 0.0, 16.03], [3.01, 3.01, 17.01], [6.01, 1.39, 17.99], [6.01, 4.63, 17.99], [4.51, 0.0, 18.08], [1.5, 0.0, 18.08], [3.01, 4.63, 18.16], [3.01, 1.39, 18.16], [0.0, 3.01, 19.14], [1.62, 0.0, 20.12], [4.39, 0.0, 20.12], [3.01, 1.5, 20.2], [3.01, 4.51, 20.2], [4.39, 3.01, 20.28], [1.62, 3.01, 20.28], [0.0, 0.0, 21.27], [3.01, 4.39, 22.25], [3.01, 1.62, 22.25], [1.5, 3.01, 22.33], [4.51, 3.01, 22.33], [0.0, 1.62, 22.41], [0.0, 4.39, 22.41], [3.01, 0.0, 23.39], [4.63, 3.01, 24.37], [1.39, 3.01, 24.37], [6.01, 4.51, 24.46], [0.0, 1.5, 24.46], [1.39, 0.0, 24.54], [4.63, 0.0, 24.54], [3.01, 2.99, 25.53], [0.0, 1.37, 26.49], [0.0, 4.63, 26.49], [4.52, 6.01, 26.58], [1.51, 6.01, 26.58], [3.01, 4.63, 26.68], [3.02, 1.37, 26.66], [0.01, 3.0, 27.61], [1.64, -0.01, 28.61], [4.41, 0.01, 28.62], [2.98, 1.53, 28.71], [3.05, 4.48, 28.73], [4.41, 2.99, 28.77], [1.64, 3.03, 28.68], [0.04, 5.74, 29.65], [2.8, 1.87, 30.7], [4.23, 3.27, 30.86], [-0.02, 4.25, 30.86], [4.23, 5.99, 53.36], [2.74, 1.86, 53.31], [5.76, 4.12, 53.31], [1.25, 5.99, 51.79], [4.26, 2.98, 51.62], [2.87, 4.4, 50.04], [5.65, 1.57, 50.04], [1.25, 2.99, 48.65], [4.26, 5.99, 48.65], [5.89, 4.61, 47.26], [2.62, 1.36, 47.26], [4.26, 2.98, 45.64], [1.25, 5.99, 45.63], [5.89, 1.35, 44.0], [2.64, 4.62, 44.0], [4.26, 5.99, 42.61], [1.25, 2.99, 42.62], [2.88, 1.6, 41.22], [5.63, 4.36, 41.22], [1.25, 5.99, 39.6], [4.26, 2.98, 39.59], [2.88, 4.36, 37.97], [5.64, 1.61, 37.97], [1.25, 2.99, 36.58], [4.26, 5.99, 36.58], [5.86, 4.56, 35.19], [2.62, 1.37, 35.19], [4.01, 3.12, 33.54], [1.31, 5.88, 33.57], [5.84, 1.23, 31.91], [3.09, 5.36, 31.77], [1.31, 2.97, 30.72]], "largest_force_eV_per_A": 0.01}, "notes_on_the_results": {"known_limit": "Our DFT code often warns that a k-mesh, which is shifted off Γ, lacks the crystal's symmetry. For 107 bulk crystals with that warning, the HSE06 gaps were within 0.1 eV of VASP's. Its effect on the slabs is untested. ", "warnings": ["Alone, the slab of ZnRh₂O₄ has states deep in its gap, as a face that isn't fully reconstructed does. Its bare levels, the dipole and the work may therefore be far from a real surface's, and so may the line-up where the crystals hardly bond.", "Cu₂HgSiTe₄'s bare levels, and so the dipole, are those of its partly filled plane, and may be far from a real surface's. So may the line-up, where the crystals hardly bond.", "Alone, the slab of Cu₂HgSiTe₄ has rearranged, moving an atom of Cu by 1.3 Å. Its bare levels are that slab's, and the work is measured against it."]}, "run_times": ["structure search with the learned potential PET-MAD and D3 (109 atoms): 186 s on 16 vCPUs (Intel Xeon).", "r²SCAN+rVV10 potentials and edges of a bulk crystal in our DFT code, 2 runs (8 to 14 atoms): 10 s each on 16 vCPUs (AMD EPYC).", "HSE06 band edges of a bulk crystal in our DFT code, 2 runs (8 to 14 atoms): 24 to 31 s each on 16 vCPUs (AMD EPYC, Intel Xeon).", "r²SCAN+rVV10 relaxation of a slab in our DFT code, 3 runs (32 to 109 atoms): 58 to 1,292 s each on 16 vCPUs (Intel Xeon).", "r²SCAN+rVV10 single point of a slab in our DFT code, 3 runs (32 to 109 atoms): 33 to 238 s each on 16 vCPUs (AMD EPYC)."]}